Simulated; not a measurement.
{"formula": "Tl3TiOF5", "space_group": "P1", "property": "orbital make-up of the electronic states", "method": {"name": "r²SCAN, with Löwdin's projections of the states", "program": "our DFT code", "known_error": "In our tests on 61 crystals, our DFT code and VASP agreed within 0.05 eV on a centre and 1 point on a share nine times in ten, but another choice of orbitals often changes a share by 10 to 60% of itself, and typically moves a centre by 0.1 eV, or by 0.3 for an early metal's d and 0.7 for a metal's p."}, "notes": ["Our DFT code projects the states on free atoms' orbitals, made orthogonal by Löwdin's method, and our own script averages over energy, so counts and shares are approximate.", "A shell's centre is the mean energy of the middle 80% of its filled states, over all its element's atoms, and its marks are the means around their 10% and 90% points. Its count includes its share of the bonds, so a formally empty shell has one too.", "What a shell has below the lowest energy that is counted, as in the 2s bands of N, O and F, is left out, so its count can be short.", "Energies are from the valence-band top, and states are counted down to −12 eV, or −17 for Tl 6s. A shell may have gaps between its marks, so its centre is a mean and needn't be a level. Weight in a distant band can pull a mark far out, and the centre too.", "The shares of the highest filled and the lowest empty state are means over any states that are degenerate with them. Those within 0.3 eV can differ, since a flatter band nearby can outweigh that state.", "The rest of the states lies in shells that aren't named, such as most elements' outer s, or in no orbital, as between the atoms. Most metals' empty p shells aren't projected on, so their neighbours' counts and shares take in part of that weight.", "These states are calculated without spin–orbit coupling, which would split Tl 6p.", "The remaining notes are on the crystal's structure and ground state.", "In a wide-gap oxide of Ti, V, Nb, Ta, Mo or W, the gap in r²SCAN is typically 0 to 15% below the measured edge of absorption, by our tests."], "values": {"filled_shells": {"Tl 6s": {"electrons_per_atom": 1.8, "centre_eV": -2.32, "lower_mark_eV": -4.9, "upper_mark_eV": -0.3}, "Tl 6p": {"electrons_per_atom": 0.5, "centre_eV": -3.03, "lower_mark_eV": -4.8, "upper_mark_eV": -0.6}, "Ti 3d": {"electrons_per_atom": 1.9, "centre_eV": -3.35, "lower_mark_eV": -4.8, "upper_mark_eV": -0.6}, "O 2p": {"electrons_per_atom": 4.7, "centre_eV": -1.44, "lower_mark_eV": -3.6, "upper_mark_eV": -0.3}, "F 2p": {"electrons_per_atom": 5.6, "centre_eV": -3.21, "lower_mark_eV": -4.6, "upper_mark_eV": -1.7}}, "shares_within_0.3_eV_of_the_valence_band_top_percent": {"Tl 6s": 42, "O 2p": 30, "F 2p": 18, "Ti 3d": 5, "Tl 6p": 4, "the rest": 1}, "shares_within_0.3_eV_of_the_conduction_band_bottom_percent": {"Ti 3d": 80, "F 2p": 10, "Tl 6p": 8, "the rest": 2}, "shares_of_the_highest_filled_state_percent": {"Tl 6s": 46, "O 2p": 28, "F 2p": 19, "Ti 3d": 4, "Tl 6p": 2, "the rest": 1}, "shares_of_the_lowest_empty_state_percent": {"Ti 3d": 78, "Tl 6p": 13, "F 2p": 7, "the rest": 1}}, "structure": {"cell": {"a": 6.014, "b": 6.119, "c": 6.61, "alpha": 64.4, "beta": 63.58, "gamma": 60.93}, "sites": [["Tl", "1a", 0, 0, 0], ["Tl", "1a", 0.2285, 0.2534, 0.2861], ["Tl", "1a", 0.477, 0.52, 0.5585], ["Ti", "1a", 0.7595, 0.7709, 0.7658], ["O", "1a", 1.0018, 0.9044, 0.6442], ["F", "1a", 0.4627, 0.606, 0.916], ["F", "1a", 0.4771, 0.046, 0.9048], ["F", "1a", 0.6192, 0.9245, 0.505], ["F", "1a", 0.8355, 0.5791, 0.0596], ["F", "1a", 0.9813, 0.4615, 0.6578]], "relaxed_in": "r²SCAN", "starting_structure": "a guess, made by putting other elements into another crystal's structure, and relaxing or resizing it with learned potentials"}, "ground_state": {"method": "r²SCAN", "program": "our DFT code", "energy_above_hull_meV_per_atom": 0, "magnetic_order": "none"}, "run_times": {"this_property": ["Our DFT code, r²SCAN single point with density of states (10 atoms, 5×5×5 k-mesh, 1,210-point k-mesh for the density of states): 55 s on 16 vCPUs (AMD EPYC)."]}}